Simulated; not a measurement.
{"property": "segregation of a dopant, solute or vacancy to a planar fault", "host": "Mo", "host_structure": "bcc", "fault": "coherent twin boundary on (1 1 2)", "guest": "interstitial He", "series": ["Interstitials at the coherent twin boundary on (1 1 2) in bcc Mo"], "definition": "A segregation energy is that of the cell with the guest at a site, less that with it at the reference, 6.8 Å from the fault's middle. A negative one means that the fault binds the guest. The crystal is mirrored across the boundary.", "method": "r²SCAN, with plane waves and PAW, in a fixed periodic cell of 168 sites, in which the faults lie 18 Å apart and the guest 8.9 Å from its images. The learned potential PET-MAD, which knows no charge, relaxed 20 starts, in the empty spheres near the fault and far from it. r²SCAN relaxed every atom from 5 starts, among them the potential's lowest forms, keeping each start's symmetry, with each grain's centre held sideways. The plane waves faded out smoothly about a cutoff of 450 eV, with Gaussian smearing of 0.2 eV, and energies are taken to zero width. It was relaxed on 4×4×1 k-points, and its energy is on 7×7×2. The DFT code's search for lower electronic states ran on each final structure, on the coarser mesh, and included magnetic ones. PBEsol and RPBE repeated the main sites as single points on r²SCAN's structures, at 300 and 300 eV. The structures were scaled by 0.993 for PBEsol and 1.008 for RPBE, which brings the pure host to that functional's own volume. There is no spin–orbit coupling, and no vibration or temperature. Neighbours are listed out to 3.33 Å, or to 1.22 times the nearest one's distance if that is more.", "known_errors": "These segregation energies haven't been checked against measurements. Wider or longer cells, or denser k-meshes, moved the energies of ten substitutional solutes in nonmagnetic elemental metals by 0.005 eV (5%) on average, and at most by 0.02. Larger cells weren't tried in compounds. A search with three times the starts and no symmetry changed one of 13 cases drawn at random, none of them an interstitial, by over 0.01 eV. That was Ni in TiN, by 0.06, which can leave its site in several directions. A metal's expansion is an estimate, corrected by the finer mesh's stress and a guessed stiffness, and can differ by 0.05 Å from its relaxed structure's.", "doubts": ["This cell is narrow for an interstitial's strain in a bcc metal, and no wider one was tried."], "segregation_energy_on_the_lowest_site_found_in_the_fault's_own_layers_eV": {"r2SCAN": -0.786, "PBEsol": -0.812, "RPBE": -0.784}, "agreement": "The methods agree on the sign. They span 0.028, or 4% of their mean size.", "sites": [{"height_ang": 0.0, "segregation_energy_eV": {"r2SCAN": -0.786, "PBEsol": -0.812, "RPBE": -0.784}, "r2SCAN": {"neighbours_ang": "2 Mo at 1.919, 1 Mo at 2.043, 2 Mo at 2.292, 1 Mo at 2.752, 1 Mo at 2.758, 2 Mo at 3.183", "bader_charge_e": -0.18, "segregation_on_the_coarser_mesh_eV": -0.797}}, {"height_ang": 0.0, "segregation_energy_eV": {"r2SCAN": -0.742}, "r2SCAN": {"neighbours_ang": "2 Mo at 1.932, 2 Mo at 2.175, 1 Mo at 2.224, 1 Mo at 2.473, 1 Mo at 3.238", "bader_charge_e": -0.18, "segregation_on_the_coarser_mesh_eV": -0.788}}, {"height_ang": -0.36, "segregation_energy_eV": {"r2SCAN": -0.783}, "r2SCAN": {"neighbours_ang": "1 Mo at 1.863, 1 Mo at 1.889, 1 Mo at 2.184, 1 Mo at 2.265, 1 Mo at 2.335, 1 Mo at 2.590, 1 Mo at 3.031, 1 Mo at 3.036", "bader_charge_e": -0.17, "segregation_on_the_coarser_mesh_eV": -0.806}}, {"height_ang": -4.87, "segregation_energy_eV": {"r2SCAN": -0.018}, "r2SCAN": {"neighbours_ang": "2 Mo at 1.911, 1 Mo at 1.934, 1 Mo at 1.950, 1 Mo at 2.835, 1 Mo at 2.844, 1 Mo at 2.879, 1 Mo at 2.890", "bader_charge_e": -0.19, "segregation_on_the_coarser_mesh_eV": -0.032}}, {"height_ang": -6.78, "role": "the reference", "stands_at_eV": 0.0, "r2SCAN": {"neighbours_ang": "3 Mo at 1.929, 1 Mo at 1.933, 1 Mo at 2.842, 2 Mo at 2.867, 1 Mo at 2.877", "bader_charge_e": -0.19}}], "relaxation_volume_at_the_reference_from_the_cell's_pressure_r2SCAN_ang3": 6.1, "clean_fault_r2SCAN": {"energy_mJ_per_m2": 637, "expansion_along_the_normal_ang": 0.07, "volume_for_each_site_ang3": 15.7}, "perfect_crystal_r2SCAN": {"space_group": "Im-3m (229)", "unstrained_cell_to_which_the_indices_refer": {"a_ang": 3.151, "b_ang": 3.151, "c_ang": 3.151, "alpha": 90.0, "beta": 90.0, "gamma": 90.0}, "bulk_modulus_at_fixed_shape_and_sites_GPa": 272}, "structures_r2SCAN": {"about": "The atoms are those nearest the guest, in Å from it, with z along the fault's normal.", "cell_ang": [[0.0, -8.912, 0.0], [8.186, 4.456, 0.0], [0.0, 0.0, 36.151]], "at_a_height_of_0.0_ang": ["He 0.000 0.000 0.000", "Mo 1.170 0.469 -1.447", "Mo 1.170 0.469 1.447", "Mo -0.771 -1.892 0.000", "Mo -1.747 0.455 -1.412", "Mo -1.747 0.455 1.412", "Mo -0.733 2.653 0.000", "Mo 2.060 -1.834 0.000", "Mo 0.181 -1.789 -2.626", "Mo 0.181 -1.789 2.626", "Mo 2.003 2.681 0.000", "Mo 0.177 2.663 -2.628", "Mo 0.177 2.663 2.628", "Mo -3.468 -1.796 0.000", "Mo -0.740 0.435 -3.916", "Mo -0.740 0.435 3.916", "Mo 3.818 0.437 -1.365", "Mo 3.818 0.437 1.365", "Mo -2.550 -1.794 -2.630", "Mo -2.550 -1.794 2.630", "Mo 2.914 -1.801 -2.622", "Mo 2.914 -1.801 2.622", "Mo 1.995 0.435 -3.926", "Mo 1.995 0.435 3.926", "Mo -2.553 2.667 -2.630", "Mo -2.553 2.667 2.630", "Mo -1.645 -4.026 -1.364", "Mo -1.645 -4.026 1.364", "Mo 2.919 2.673 -2.629", "Mo 2.919 2.673 2.629"], "at_the_reference": ["He 0.000 0.000 0.000", "Mo 1.491 0.601 -1.063", "Mo -0.483 0.597 1.770", "Mo 0.485 -1.837 0.344", "Mo -1.497 0.590 -1.071", "Mo 0.454 2.788 0.320", "Mo -2.291 -1.693 0.322", "Mo 2.295 0.548 1.629", "Mo -0.459 -1.691 -2.282", "Mo -2.279 2.780 0.324", "Mo -3.186 0.549 1.613", "Mo 3.188 -1.679 0.316", "Mo -0.457 2.779 -2.272", "Mo -1.356 -1.688 2.903", "Mo 2.268 -1.687 -2.267", "Mo 1.376 -1.685 2.905", "Mo 0.445 0.548 -3.563", "Mo 3.188 2.783 0.324", "Mo -1.361 2.782 2.916", "Mo 2.280 2.782 -2.276", "Mo 1.386 2.784 2.906", "Mo 0.453 0.550 4.210", "Mo -3.193 -1.692 -2.274", "Mo -1.377 -3.921 -0.985", "Mo -0.451 -3.926 1.621", "Mo -2.290 0.549 -3.568", "Mo 3.188 0.551 -3.574", "Mo -2.290 0.548 4.211"]}, "run_times": ["r²SCAN relaxation of the perfect crystal, in the DFT code (1 atoms): 13 s on 8 vCPUs (AMD EPYC).", "a search of a boundary's structures on the learned potential PET-MAD (28 atoms): 36 s on 16 vCPUs (Intel Xeon).", "r²SCAN relaxation of a fault, with single points of it and of the perfect crystal, in the DFT code, in which at least one calculation stopped for want of memory (28 atoms): 1,728 s on 16 vCPUs (AMD EPYC).", "a search of a guest's sites and forms on the learned potential PET-MAD (168 atoms): 65 s on 16 vCPUs (Intel Xeon).", "r²SCAN runs of the wide cell without a guest, in the DFT code, 2 runs (168 atoms): 190 to 1,948 s each on 16 vCPUs (AMD EPYC).", "r²SCAN relaxation and single point of a guest at one site, in the DFT code, 5 runs (169 atoms): 115 to 155 s each on one H100.", "PBEsol search for the perfect crystal's volume, in the DFT code (1 atoms): 5 s on 8 vCPUs (AMD EPYC).", "PBEsol single points on r²SCAN's structures, in the DFT code, 2 runs (169 atoms): 38 to 40 s each on one H100.", "RPBE search for the perfect crystal's volume, in the DFT code (1 atoms): 6 s on 8 vCPUs (AMD EPYC).", "RPBE single points on r²SCAN's structures, in the DFT code, 2 runs (169 atoms): 37 to 40 s each on one H100."]}